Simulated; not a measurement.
{"formula": "Rb3CmV2O8", "space_group": "P-3m1", "property": "magnetic ground state among collinear orders", "method": {"name": "r²SCAN", "program": "dft", "known_error": "On compounds of Ce, Yb and the actinides in our tests, it told rightly whether a magnet has a net moment or is an antiferromagnet in 29 of 41, and gave moments to 30 of 43 that have no magnetic order."}, "notes": ["The moments are spins alone, and a site's is that within a sphere whose radius is about 0.4 of its atom's shortest bond.", "The values with spin–orbit coupling rest on a further run, with no atom moved and the spins started along c. All the others leave it out.", "Nearly all the compounds of Cm from which the hull is built are copies of like elements' compounds, so a missing competing phase is likelier than usual.", "In a wide-gap oxide of Ti, V, Nb, Ta, Mo or W, the gap in r²SCAN is typically 0 to 15% below the measured edge of absorption, by our tests.", "With spin–orbit coupling a gap in r²SCAN is usually too narrow, so it needn't be nearer the real one than the gap without.", "The nearest spins form triangles, whose three spins can't all be opposed. So a non-collinear order, which this search leaves out, may be lower."], "caution": "Some of these results are doubtful; see the notes after them.", "structure": {"cell": {"a": 6.078, "c": 7.886}, "sites": [["Rb", "1a", 0, 0, 0], ["Rb", "2d", "1/3", "2/3", 0.3042], ["Cm", "1b", 0, 0, 0.5], ["V", "2d", "1/3", "2/3", 0.751], ["O", "2d", "1/3", "2/3", 0.9599], ["O", "6i", 0.1782, 0.8218, 0.6755]], "relaxed_in": "r²SCAN", "starting_structure": "a guess, made by putting other elements into another crystal's structure, with its cell estimated from like compounds, by learned potentials and a fit to DFT's volumes"}, "values": {"magnetic_order": "antiferromagnetic", "kind_of_order_is_decided_in_this_method": true, "net_moment_μB_per_formula_unit": 0.0, "site_moments_μB": {"Cm": [6.37, -6.37]}, "with_spin_orbit": {"sizes_of_spin_moments_μB": {"Cm": 6.18}}, "without_it_on_the_same_k_points": {"sizes_of_spin_moments_μB": {"Cm": 6.37}}, "list_of_orders": [{"order": "the ground state's order (spins opposed in 2/3 of the Cm–Cm pairs at 6.08 Å and all at 7.89 Å)", "energy_meV_per_magnetic_atom": -1.6}, {"order": "spins opposed in 2/3 of the Cm–Cm pairs at 6.08 Å and none at 7.89 Å", "energy_meV_per_magnetic_atom": -1.5}, {"order": "parallel spins", "energy_meV_per_magnetic_atom": 0}, {"order": "spins opposed in none of the Cm–Cm pairs at 6.08 Å and all at 7.89 Å", "energy_meV_per_magnetic_atom": 0.0}]}, "ground_state": {"method": "r²SCAN", "program": "dft", "energy_above_hull_meV_per_atom": 0}, "notes_on_the_results": {"notes": ["By their coarse meshes of k-points, the list's energies can be several meV off.", "Spins are opposed in 2/3 of the Cm–Cm pairs at 6.08 Å and in all at 7.89 Å. The spins form alternating (011) layers, 4.4 Å apart. With its spins parallel, the net moment is 7.00 μB per formula unit, which counts the spin outside the spheres too.", "This is the lowest state found from four collinear starts. The list's distances and energies, per Cm, are from rougher runs with fewer k-points, on the structure relaxed from parallel spins. With the full k-points, and relaxed only where that promised a gain, this state lies 1.7 meV per Cm below parallel spins. Relaxing this order promised next to no gain, so its structure is the one to which the parallel start relaxed."]}}